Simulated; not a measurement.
{"material": "R-3c LaAlO₃(11-20) on P2/c ScNbO₄(110)", "family": "junctions of semiconductors and insulators", "design": {"substrate": "ScNbO4", "film": "LaAlO3", "fit": 1}, "method": "One abrupt interface between two stoichiometric slabs in vacuum, at 0 K, with the film strained to the substrate. Indices are on the axes of each space group's standard setting. Each crystal was relaxed beforehand in r²SCAN+rVV10 in VASP. The learned potential PET-MAD ranked its faces and endings, and with D3 chose the arrangement, and but for magnetic metals and some other magnets set the film's thinning and inner displacements and each slab's far face, which DFT holds as they are. r²SCAN+rVV10 in our DFT code (PAW, 480 eV, dipole correction) relaxed up to 6 Å on each side of the interface, and the same atoms of each slab alone, for up to three pairs of endings. The values are those of the pair with the highest work of separation less the cost of its two cuts, which is the potential's less what the bare slabs gain in DFT. Band edges are those of the unstrained bulk crystals in HSE06, plus any spin–orbit shift from r²SCAN in VASP, lined up by the atoms' potentials in each slab's middle, and followed to the interface along any field there.", "check_against_measurements": {"summary": "The valence offsets were compared with published measurements on 103 pairs, whatever face was measured, and the conduction offsets on 40, many of them derived from measured gaps. They were 0.91 and 0.93 eV off (root mean square). Half of the valence offsets were within 0.38 eV, but 19 missed by over 1 eV, and the worst by 3.9 eV. Sorted afterwards, those with a face that is said to be made neutral by a partly filled plane, or with a warning of a field, did no better than predicting no change, and those with a gap of over 6 eV were about 1.2 eV off. The work and the dipole are unchecked. About a fifth of the library was added after this comparison: most of its magnets, ordered alloys and semimetals, every crystal of over 24 atoms, and those with Pr, Nd or a noble gas.", "properties": {"valence offset": {"bar": "missed, with a mean error in a change of 0.92 eV, against a bar of 0.35 and 1.76 for predicting no change", "least_change_taken_as_resolved": "0.95 eV"}, "conduction offset": {"bar": "missed, with a mean error in a change of 0.70 eV, against a bar of 0.35 and 1.42 for predicting no change", "least_change_taken_as_resolved": "0.95 eV"}}}, "warnings": ["Nothing tests how far the two crystals would react in time, or whether this interface could be grown. Other faces, endings or oxygen contents can give very different values."], "caution": "Some of these results are doubtful; see the notes after them.", "substrate": {"formula": "ScNbO4", "space_group": "P2/c", "lattice_lengths_A": [4.818, 5.673, 5.089], "face": "(110)", "cells_in_the_ending": 1, "outer_planes_before_relaxing": "ScNbO₂, O₂ at 0.8 Å, O₂ at 2.0 Å, ScNbO₂ at 2.7 Å", "on_the_relaxed_bare_face": "each element's outermost atom lies at a depth of 0.0 Å for O, 0.6 Å for Sc and 0.7 Å for Nb", "hse06_gap_eV": 5.14, "r2scan_rvv10_gap_without_spin_orbit_coupling_eV": 4.0, "spin_orbit_coupling_included": true, "bare_ionisation_energy_eV": 8.0, "bare_electron_affinity_eV": 2.87}, "film": {"formula": "LaAlO3", "space_group": "R-3c", "lattice_lengths_A": [5.35, 5.35, 13.066], "face": "(11-20)", "cells_in_the_ending": 1, "outer_planes_before_relaxing": "O₂, La₂Al₂O at 1.4 Å, O at 1.6 Å, O₄ at 2.8 Å (the cut goes through a plane of O₄, and leaves it partly filled, with O₂)", "on_the_relaxed_bare_face": "each element's outermost atom lies at a depth of 0.0 Å for O, 0.9 Å for La and 1.1 Å for Al", "note": "The lattice lengths are the unstrained crystal's, and the bare levels the strained film's.", "hse06_gap_eV": 5.24, "r2scan_rvv10_gap_without_spin_orbit_coupling_eV": 4.34, "spin_orbit_coupling_included": true, "bare_ionisation_energy_eV": 7.69, "bare_electron_affinity_eV": 2.45}, "fit": "1 cell of LaAlO₃(11-20) on 1 of ScNbO₄(110), with [1-10-1] along [001], in 37.9 Å² and 130 atoms; the film is strained by −1.5% and −4.8% in the plane and +1.6% along its normal", "values": {"valence_offset_eV": 0.68, "conduction_offset_eV": 0.78, "work_of_separation_J_per_m2": 1.97, "shortest_distance_across_A": 1.88, "interface_dipole_eV": 0.36, "alignment": "staggered (type II), with the lower conduction edge in ScNbO₄ and the higher valence edge in LaAlO₃"}, "standard_errors": {"work_of_separation_J_per_m2": 0.09, "valence_offset_eV": 0.07, "conduction_offset_eV": 0.07, "interface_dipole_eV": 0.11, "shortest_distance_across_A": 0.02}, "definitions": {"valence_offset_eV": "The film's valence edge less the substrate's.", "conduction_offset_eV": "The film's conduction edge less the substrate's.", "work_of_separation_J_per_m2": "The energy to part the interface into two relaxed slabs, with the film still strained.", "shortest_distance_across_A": "The shortest distance between an atom of the substrate and one of the film.", "interface_dipole_eV": "How far joining raises the film's levels against the substrate's, from where a common vacuum level puts them.", "standard_errors": "Rough allowances for tied endings, a field in a slab, charge in r²SCAN's bands or a semimetal's gap on the k-mesh. They aren't statistical, and leave out the method's own error."}, "search": ["the learned potential PET-MAD, with D3's dispersion, relaxed 32 placings of 3 pairs of endings, and has a work of separation of 2.05 J/m² for this one", "ScNbO₄ ends, before relaxing and in one cell of its face, in ScNbO₂, O₂ at 0.8 Å, O₂ at 2.0 Å, ScNbO₂ at 2.7 Å", "LaAlO₃ ends, before relaxing and in one cell of its face, in O₂, La₂Al₂O at 1.4 Å, O at 1.6 Å, O₄ at 2.8 Å (the cut goes through a plane of O₄, and leaves it partly filled, with O₂)"], "other_endings": ["in the same DFT with LaAlO₃ ending in O₂, La₂Al₂O at 1.2 Å, O at 1.4 Å, O₄ at 2.6 Å (the cut goes through a plane of O₄, and leaves it partly filled, with O₂), which ranks 0.08 J/m² behind: valence offset +0.54 eV, conduction offset +0.65 eV, dipole +0.14 eV and work of separation 1.80 J/m², with a bare ionisation energy of 7.61 eV for LaAlO₃ and Al–O nearest across (its joined cell's furthest atom, of O, moved 0.61 Å)", "in the same DFT with LaAlO₃ ending in another arrangement of the same planes, which ranks 0.53 J/m² behind: valence offset −0.49 eV, conduction offset −0.38 eV, dipole −1.00 eV and work of separation 1.49 J/m², with a bare ionisation energy of 7.49 eV for LaAlO₃ and O–Sc nearest across (its joined cell's furthest atom, of O, moved 1.02 Å)", "another pair of endings ties with the first, in this ranking or in the potential's alone, so its values could have come first"], "bonding": "shortest distance across 1.88 Å (Al–O, the film's atom first); contacts within 1.17 times their covalent radii and 0.7 Å of both atoms' shortest: Al–O 2.6 per nm² at 1.88 Å, O–Nb 2.6 per nm² at 2.01 Å, O–Sc 5.3 per nm² at 2.07–2.37 Å, La–O 7.9 per nm² at 2.53–2.77 Å", "structure": {"cell_A": [[5.089, 0.0, 0.0], [-0.096, 7.442, 0.0], [0.0, 0.0, 51.2]], "symbols": "O O Sc Nb O O O O Nb Sc O O O O Sc Nb O O O O Nb Sc O O O O Sc Nb O O O O Nb Sc O O O O Sc Nb O O O O Nb Sc O O O O Sc Nb O O O O Nb Sc O O O O O La La Al Al O O O O O O La La Al Al O O O O O O La La Al Al O O O O O O La La Al Al O O O O O O La La Al Al O O O O O O La La Al Al O O O O O O La La Al Al O O O", "substrate_atoms": 60, "positions_from_the_learned_potential_A": [[4.31, 4.29, 6.94], [3.83, 0.84, 6.89], [4.08, 6.29, 7.53], [3.82, 2.58, 7.62], [2.1, 2.98, 8.01], [0.76, 6.88, 8.12], [4.71, 2.3, 9.26], [3.1, 5.98, 9.26], [1.43, 6.91, 9.84], [1.4, 3.16, 9.89], [2.26, 1.18, 10.09], [0.5, 4.99, 10.12], [4.89, 7.29, 10.91], [3.15, 3.67, 10.96], [3.98, 1.62, 11.18], [3.97, 5.34, 11.19], [2.36, 6.35, 11.7], [0.61, 2.64, 11.82], [4.73, 5.28, 12.9], [3.02, 1.58, 13.0], [1.42, 2.6, 13.51], [1.37, 6.32, 13.51], [2.19, 4.3, 13.73], [0.48, 0.67, 13.77], [4.9, 2.95, 14.6], [3.09, 6.76, 14.64], [3.91, 4.74, 14.86], [3.96, 1.01, 14.86], [2.36, 2.04, 15.37], [0.55, 5.78, 15.47], [4.73, 0.96, 16.57], [2.93, 4.7, 16.67], [1.32, 5.72, 17.18], [1.37, 2.0, 17.19], [2.09, 7.42, 17.4], [0.38, 3.79, 17.44], [4.8, 6.06, 18.28], [3.09, 2.43, 18.31], [3.91, 0.42, 18.53], [3.86, 4.13, 18.53], [2.26, 5.16, 19.05], [0.55, 1.45, 19.14], [4.63, 4.08, 20.25], [2.97, 0.4, 20.36], [1.35, 1.39, 20.82], [1.27, 5.12, 20.84], [2.08, 3.11, 21.03], [0.3, 6.92, 21.1], [4.91, 1.76, 22.04], [2.96, 5.56, 22.04], [3.78, 3.51, 22.16], [3.84, 7.21, 22.26], [2.31, 0.76, 22.7], [0.34, 4.67, 22.8], [4.55, 7.32, 23.98], [2.61, 3.32, 23.8], [1.11, 4.23, 24.43], [1.27, 1.04, 24.36], [2.3, 5.36, 25.52], [0.21, 2.62, 24.98], [2.75, 5.51, 44.31], [4.69, 1.73, 44.31], [1.18, 3.62, 43.4], [3.72, 3.62, 43.37], [3.68, 7.34, 43.28], [1.34, 5.46, 43.16], [1.01, 1.78, 43.16], [1.13, 7.34, 43.24], [0.05, 1.83, 41.67], [2.31, 5.41, 41.67], [4.89, 5.42, 42.07], [2.56, 1.82, 42.07], [3.68, 7.34, 40.63], [1.13, 7.34, 40.51], [1.18, 3.62, 40.47], [3.75, 1.75, 40.51], [3.69, 5.48, 40.52], [3.73, 3.62, 40.39], [2.47, 5.58, 39.09], [4.98, 1.66, 39.1], [2.44, 1.68, 39.19], [5.01, 5.56, 39.2], [1.18, 3.62, 37.95], [3.72, 3.62, 37.81], [3.68, 7.34, 37.78], [1.16, 5.48, 37.79], [1.2, 1.76, 37.79], [1.13, 7.34, 37.64], [4.96, 1.86, 36.5], [2.49, 5.38, 36.5], [-0.05, 5.38, 36.37], [2.41, 1.86, 36.37], [3.68, 7.34, 35.23], [1.13, 7.34, 35.09], [1.18, 3.62, 35.07], [3.75, 1.76, 35.08], [3.7, 5.48, 35.08], [3.72, 3.62, 34.92], [2.36, 5.58, 33.78], [-0.0, 1.66, 33.78], [2.54, 1.66, 33.65], [4.91, 5.58, 33.65], [1.18, 3.62, 32.52], [3.72, 3.62, 32.37], [3.68, 7.34, 32.35], [1.16, 5.48, 32.36], [1.2, 1.76, 32.36], [1.13, 7.34, 32.2], [5.04, 1.89, 30.98], [2.43, 5.37, 31.0], [4.98, 5.33, 31.0], [2.51, 1.89, 31.05], [3.72, 7.34, 29.92], [1.12, 7.31, 29.71], [1.18, 3.63, 29.67], [3.74, 1.73, 29.63], [3.71, 5.5, 29.6], [3.7, 3.62, 29.41], [2.46, 5.73, 28.21], [4.89, 1.61, 28.12], [2.37, 1.52, 28.47], [5.01, 5.65, 28.32], [1.27, 3.58, 27.22], [3.72, 3.55, 26.82], [3.68, 7.19, 26.55], [1.13, 5.51, 26.98], [1.3, 1.73, 27.1], [0.95, 7.43, 26.47], [4.93, 5.17, 25.7], [2.63, 1.68, 25.82]], "relaxed_positions_A": [[4.31, 4.29, 6.94], [3.83, 0.84, 6.89], [4.08, 6.29, 7.53], [3.82, 2.58, 7.62], [2.1, 2.98, 8.01], [0.76, 6.88, 8.12], [4.71, 2.3, 9.26], [3.1, 5.98, 9.26], [1.43, 6.91, 9.84], [1.4, 3.16, 9.89], [2.26, 1.18, 10.09], [0.5, 4.99, 10.12], [4.89, 7.29, 10.91], [3.15, 3.67, 10.96], [3.98, 1.62, 11.18], [3.97, 5.34, 11.19], [2.36, 6.35, 11.7], [0.61, 2.64, 11.82], [4.73, 5.28, 12.9], [3.02, 1.58, 13.0], [1.42, 2.6, 13.51], [1.37, 6.32, 13.51], [2.19, 4.3, 13.73], [0.48, 0.67, 13.77], [4.9, 2.95, 14.6], [3.09, 6.76, 14.64], [3.91, 4.74, 14.86], [3.96, 1.01, 14.86], [2.36, 2.04, 15.37], [0.55, 5.78, 15.47], [4.73, 0.96, 16.57], [2.93, 4.7, 16.67], [1.32, 5.72, 17.18], [1.37, 2.0, 17.19], [2.09, 7.42, 17.4], [0.38, 3.79, 17.44], [4.8, 6.06, 18.28], [3.09, 2.43, 18.31], [3.91, 0.42, 18.53], [3.86, 4.13, 18.53], [2.26, 5.16, 19.05], [0.55, 1.45, 19.14], [4.63, 4.08, 20.25], [2.97, 0.39, 20.35], [1.35, 1.38, 20.83], [1.28, 5.11, 20.86], [2.08, 3.1, 21.03], [0.3, 6.91, 21.09], [4.89, 1.76, 22.02], [2.95, 5.55, 22.05], [3.77, 3.51, 22.18], [3.85, 7.21, 22.27], [2.29, 0.74, 22.69], [0.34, 4.67, 22.8], [4.58, 7.33, 23.97], [2.57, 3.28, 23.79], [1.1, 4.24, 24.45], [1.3, 1.08, 24.38], [2.31, 5.36, 25.52], [0.19, 2.62, 24.99], [2.76, 5.51, 44.36], [4.7, 1.72, 44.36], [1.19, 3.61, 43.45], [3.74, 3.62, 43.42], [3.69, 7.34, 43.33], [1.36, 5.46, 43.21], [1.03, 1.77, 43.21], [1.14, 7.34, 43.3], [0.06, 1.82, 41.72], [2.32, 5.41, 41.72], [4.9, 5.41, 42.12], [2.57, 1.82, 42.12], [3.69, 7.34, 40.68], [1.14, 7.34, 40.56], [1.19, 3.62, 40.52], [3.76, 1.75, 40.57], [3.71, 5.48, 40.57], [3.74, 3.62, 40.44], [2.49, 5.57, 39.14], [4.99, 1.65, 39.15], [2.45, 1.67, 39.24], [5.02, 5.56, 39.25], [1.19, 3.61, 38.0], [3.74, 3.61, 37.86], [3.69, 7.34, 37.83], [1.17, 5.48, 37.85], [1.22, 1.75, 37.85], [1.14, 7.34, 37.69], [4.97, 1.86, 36.55], [2.5, 5.37, 36.55], [-0.04, 5.37, 36.42], [2.42, 1.86, 36.42], [3.69, 7.34, 35.28], [1.14, 7.34, 35.14], [1.19, 3.61, 35.12], [3.76, 1.75, 35.13], [3.71, 5.48, 35.13], [3.74, 3.61, 34.97], [2.38, 5.58, 33.83], [0.01, 1.65, 33.83], [2.55, 1.65, 33.7], [4.92, 5.58, 33.7], [1.19, 3.61, 32.57], [3.74, 3.61, 32.42], [3.69, 7.34, 32.4], [1.17, 5.48, 32.41], [1.22, 1.75, 32.41], [1.14, 7.34, 32.26], [5.05, 1.89, 31.01], [2.44, 5.36, 31.03], [4.99, 5.33, 31.03], [2.51, 1.89, 31.08], [3.73, 7.33, 29.95], [1.14, 7.31, 29.75], [1.2, 3.62, 29.71], [3.75, 1.73, 29.66], [3.72, 5.5, 29.63], [3.71, 3.62, 29.42], [2.48, 5.73, 28.22], [4.9, 1.6, 28.14], [2.38, 1.52, 28.5], [5.03, 5.66, 28.34], [1.27, 3.58, 27.23], [3.74, 3.55, 26.86], [3.69, 7.19, 26.59], [1.14, 5.51, 26.99], [1.31, 1.73, 27.13], [0.96, 7.44, 26.47], [4.93, 5.17, 25.71], [2.64, 1.69, 25.84]], "largest_force_eV_per_A": 0.043}, "notes_on_the_results": {"warnings": ["In the slab of LaAlO₃, the elements' potentials have shifted from the bulk's by amounts that differ by 0.35 eV, and their mean places its edges.", "LaAlO₃'s bare levels, and so the dipole, are those of its partly filled plane, and may be far from a real surface's. So may the line-up, where the crystals hardly bond."]}, "run_times": ["structure search with the learned potential PET-MAD and D3 (130 atoms): 509 s on 16 vCPUs (AMD EPYC).", "r²SCAN+rVV10 potentials and edges of a bulk crystal in our DFT code, 2 runs (10 to 12 atoms): 5 to 9 s each on 16 vCPUs (AMD EPYC, Intel Xeon).", "HSE06 band edges of a bulk crystal in our DFT code, 2 runs (10 to 12 atoms): 6 to 7 s each on 16 vCPUs (AMD EPYC).", "r²SCAN+rVV10 relaxation of a slab in our DFT code, 7 runs (60 to 130 atoms): 32 to 204 s each on 16 vCPUs (AMD EPYC, Intel Xeon).", "r²SCAN+rVV10 single point of a slab in our DFT code, 7 runs (60 to 130 atoms): 22 to 264 s each on 16 vCPUs (AMD EPYC, Intel Xeon)."]}